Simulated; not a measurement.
{"formula": "MgNb4S8", "space_group": "P6_3/mmc", "property": "orbital make-up of the electronic states", "method": {"name": "r²SCAN, with Löwdin's projections of the states", "program": "our DFT code", "known_error": "In our tests on 61 crystals, our DFT code and VASP agreed within 0.05 eV on a centre and 1 point on a share nine times in ten, but another choice of orbitals often changes a share by 10 to 60% of itself, and typically moves a centre by 0.1 eV, or by 0.3 for an early metal's d and 0.7 for a metal's p."}, "notes": ["Our DFT code projects the states on free atoms' orbitals, made orthogonal by Löwdin's method, and our own script averages over energy, so counts and shares are approximate.", "A shell's centre is the mean energy of the middle 80% of its filled states, over all its element's atoms, and its marks are the means around their 10% and 90% points. Its count includes its share of the bonds, so a formally empty shell has one too.", "Energies are from the Fermi level, and states are counted down to −17 eV. A shell may have gaps between its marks, so its centre is a mean and needn't be a level. Weight in a distant band can pull a mark far out, and the centre too.", "Densities of states are of both spins, and are converged to about 5%, except beside narrow peaks and in dips. Those at the Fermi level are averaged over about 0.1 eV, so beside a steep edge they take in its tail.", "The rest of the states lies in shells that aren't named, such as most elements' outer s, or in no orbital, as between the atoms. Most metals' empty p shells aren't projected on, so their neighbours' counts and shares take in part of that weight."], "caution": "The crystal's structure or ground state is in some doubt; see the notes after the results.", "values": {"filled_shells": {"Nb 4d": {"electrons_per_atom": 4.1, "centre_eV": null, "lower_mark_eV": null, "upper_mark_eV": -0.3}, "S 3p": {"electrons_per_atom": 4.5, "centre_eV": -3.43, "lower_mark_eV": -5.4, "upper_mark_eV": -1.7}}, "states_at_the_fermi_level_per_eV_per_atom": 0.35, "mean_states_per_eV_per_atom_in_ranges_from_the_fermi_level": {"−1.5 to 0 eV": 0.35, "−0.3 to 0 eV": 0.49, "0 to 0.3 eV": 0.31, "0 to 1.5 eV": 0.1}, "shares_at_the_fermi_level_percent": {"Nb 4d": 76, "S 3p": 19, "the rest": 5}, "states_at_the_fermi_level_per_eV_per_atom_of_its_element": {"Nb 4d": 0.86, "S 3p": 0.11}}, "structure": {"cell": {"a": 6.719, "c": 12.858}, "sites": [["Mg", "2a", 0, 0, 0], ["Nb", "2b", 0, 0, 0.25], ["Nb", "6h", 0.4935, 0.987, 0.25], ["S", "4f", "1/3", "2/3", 0.1265], ["S", "12k", 0.1679, 0.3358, 0.6297]], "relaxed_in": "r²SCAN", "starting_structure": "a guess, made by putting other elements into another crystal's structure, and relaxing or resizing it with learned potentials"}, "ground_state": {"method": "r²SCAN", "program": "our DFT code", "energy_above_hull_meV_per_atom": 0, "magnetic_order": "ferromagnetic", "kind_of_order_is_decided_in_this_method": false}, "notes_on_the_results": {"notes": ["Part of Nb 4d lies far down, among the s bands, which pull its lower mark down to −9.0 eV, and can pull its centre too, which comes out at −2.98 eV, so neither is given as a value.", "Within 1.5 eV of the Fermi level the density of states, per eV and atom and averaged over about 0.1 eV, is highest (1.11) at −0.45 eV. It stays above half of that from −0.58 to −0.28 eV. Unaveraged, it is under 0.002, as in a gap or a very light band, from about +1.09 to +1.54 eV.", "The remaining notes are on the crystal's structure and ground state.", "The magnetic order is undecided, since the lowest states are too close to rank with confidence. DFT often gives a metal weak moments that the real one lacks, so this one's may not be real."]}, "run_times": {"this_property": ["Our DFT code, r²SCAN single point with density of states (26 atoms, 108 k-points, 605-point k-mesh for the density of states, spin-polarised): 66 s on 16 vCPUs (AMD EPYC)."]}}